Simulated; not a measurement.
{"series": "Al at the grain boundaries of Ir (fcc)", "what_changes": "the boundary", "about": "These values are gathered from the members' own records, and the series may have further members that aren't given here. A pair of members is compared in the methods that have both. The methods disagree on it if two put it in opposite orders, each by more than any stated margin, and it's otherwise too close to tell if one is within that margin. Signs are counted likewise. A percentage is null where the mean size is within the margin. Agreement between methods doesn't show that they're right.", "quantities": [{"quantity": "segregation energy, in eV: the guest's lowest form at the boundary less its lowest in the bulk, so negative where it's bound", "methods_and_checks": ["r²SCAN relaxations, from a learned potential's search, with the other methods as single points on those structures, scaled to their own lattices. They're at 0 K, with one guest in a small periodic cell. In our tests on 14 cases in metals, twice the area moved the lowest segregation energy by 0.04 eV on average (6% of the mean size, and at most 0.20 eV), and the change in the work of separation by 0.05 eV on average (5% of the mean size, and at most 0.39 eV). Harder searches on other potentials found a form over 0.05 eV lower, in the bulk or at the boundary, in none of 40 random cases, and on the faces in 1 of 40. This sort missed its lab check, of segregation energies in metals. Differences between guests' enthalpies in one metal were off by 0.43 eV, or 139% of their measured size. The median of three of our higher-energy boundaries stood for a polycrystal. Ours is the lowest site's energy at 0 K, while a measurement is made hot, and averages over many sites."], "members": [{"member": "Σ3 (111)[1-10] symmetric tilt boundary", "r²SCAN": -0.15, "PBEsol": -0.16, "RPBE": -0.14}, {"member": "Σ11 (113)[1-10] symmetric tilt boundary", "r²SCAN": -0.21, "PBEsol": -0.23, "RPBE": -0.21}, {"member": "Σ3 (112)[1-10] symmetric tilt boundary", "r²SCAN": -0.08, "PBEsol": -0.1, "RPBE": -0.08}, {"member": "Σ9 (221)[1-10] symmetric tilt boundary", "r²SCAN": -0.15, "PBEsol": -0.13, "RPBE": -0.13}, {"member": "Σ5 (001) twist boundary", "r²SCAN": -0.2, "PBEsol": -0.25, "RPBE": -0.21}, {"member": "Σ7 (321)[-111] symmetric tilt boundary", "r²SCAN": -0.08, "PBEsol": -0.18, "RPBE": -0.13}, {"member": "Σ9 (114)[1-10] symmetric tilt boundary", "r²SCAN": -0.36, "PBEsol": -0.42, "RPBE": -0.36}, {"member": "Σ5 (210)[001] symmetric tilt boundary", "r²SCAN": -0.41, "PBEsol": -0.46, "RPBE": -0.39}, {"member": "Σ5 (310)[001] symmetric tilt boundary", "r²SCAN": -0.18, "PBEsol": -0.23, "RPBE": -0.19}], "agreement": {"margin": 0.05, "all methods": {"on_each_member's_sign": {"agree": 9, "disagree": 0}, "on_each_pair's_order": {"agree": 21, "disagree": 0, "too_close_to_tell": 15}}, "PBEsol against r²SCAN": {"on_each_member's_sign": {"agree": 9, "disagree": 0}, "on_each_pair's_order": {"agree": 21, "disagree": 0, "too_close_to_tell": 15}, "mean_difference": -0.0378, "mean_absolute_difference_as_percent_of_the_mean_size": 20.9, "mean_absolute_difference_in_changes_between_members_as_percent_of_their_mean_size": 30.9}, "RPBE against r²SCAN": {"on_each_member's_sign": {"agree": 9, "disagree": 0}, "on_each_pair's_order": {"agree": 23, "disagree": 0, "too_close_to_tell": 13}, "mean_difference": -0.00222, "mean_absolute_difference_as_percent_of_the_mean_size": 6.6, "mean_absolute_difference_in_changes_between_members_as_percent_of_their_mean_size": 17.6}}}, {"quantity": "change in the ideal work of separation, in eV for each guest, when the boundary is parted into two free faces, with the guest in its lowest form on or just under either face", "methods_and_checks": ["r²SCAN relaxations, from a learned potential's search, with the other methods as single points on those structures, scaled to their own lattices. They're at 0 K, with one guest in a small periodic cell. In our tests on 14 cases in metals, twice the area moved the lowest segregation energy by 0.04 eV on average (6% of the mean size, and at most 0.20 eV), and the change in the work of separation by 0.05 eV on average (5% of the mean size, and at most 0.39 eV). Harder searches on other potentials found a form over 0.05 eV lower, in the bulk or at the boundary, in none of 40 random cases, and on the faces in 1 of 40. This sort passed its lab check, of the sign of a guest's effect on cohesion in metals. Most of those measurements are loose, and the size of the change is unchecked."], "members": [{"member": "Σ3 (111)[1-10] symmetric tilt boundary", "r²SCAN": -0.21, "PBEsol": -0.26, "RPBE": -0.16}, {"member": "Σ11 (113)[1-10] symmetric tilt boundary", "r²SCAN": -0.47, "PBEsol": -0.59, "RPBE": -0.32}, {"member": "Σ3 (112)[1-10] symmetric tilt boundary", "r²SCAN": -0.57, "PBEsol": -0.67, "RPBE": -0.4}, {"member": "Σ9 (221)[1-10] symmetric tilt boundary", "r²SCAN": -0.64, "PBEsol": -0.79, "RPBE": -0.51}, {"member": "Σ5 (001) twist boundary", "r²SCAN": -0.37, "PBEsol": -0.38, "RPBE": -0.18}, {"member": "Σ7 (321)[-111] symmetric tilt boundary", "r²SCAN": -0.93, "PBEsol": -1.01, "RPBE": -0.71}, {"member": "Σ9 (114)[1-10] symmetric tilt boundary", "note": "The parted cell's thin grains or its second boundary changed as it relaxed. ", "r²SCAN": -0.47, "PBEsol": -0.36, "RPBE": -0.39}, {"member": "Σ5 (210)[001] symmetric tilt boundary", "note": "So its faces are metastable, and the value of a guest that disturbs them is unsure by up to about 0.5 eV.", "r²SCAN": -0.57, "PBEsol": -0.69, "RPBE": -0.42}, {"member": "Σ5 (310)[001] symmetric tilt boundary", "r²SCAN": -0.71, "PBEsol": -0.83, "RPBE": -0.55}], "agreement": {"margin": 0.05, "all methods": {"on_each_member's_sign": {"agree": 9, "disagree": 0}, "on_each_pair's_order": {"agree": 29, "disagree": 1, "too_close_to_tell": 6}}, "PBEsol against r²SCAN": {"on_each_member's_sign": {"agree": 9, "disagree": 0}, "on_each_pair's_order": {"agree": 32, "disagree": 0, "too_close_to_tell": 4}, "mean_difference": -0.0711, "mean_absolute_difference_as_percent_of_the_mean_size": 17.4, "mean_absolute_difference_in_changes_between_members_as_percent_of_their_mean_size": 35.7}, "RPBE against r²SCAN": {"on_each_member's_sign": {"agree": 9, "disagree": 0}, "on_each_pair's_order": {"agree": 30, "disagree": 0, "too_close_to_tell": 6}, "mean_difference": 0.144, "mean_absolute_difference_as_percent_of_the_mean_size": 26.3, "mean_absolute_difference_in_changes_between_members_as_percent_of_their_mean_size": 25.3}}}]}